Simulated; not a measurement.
{"material": "F-43m BAs(110) on P2₁/m V₂O₅(001)", "family": "junctions of semiconductors and insulators", "design": {"substrate": "V2O5", "film": "BAs", "fit": 1}, "method": "One abrupt interface between two stoichiometric slabs in vacuum, at 0 K, with the film strained to the substrate. Indices are on the axes of each space group's standard setting. Each crystal was relaxed beforehand in r²SCAN+rVV10 in VASP. The learned potential PET-MAD ranked its faces and endings, and with D3 chose the arrangement, and but for magnetic metals and some other magnets set the film's thinning and inner displacements and each slab's far face, which DFT holds as they are. r²SCAN+rVV10 in our DFT code (PAW, 480 eV, dipole correction) relaxed up to 6 Å on each side of the interface, and the same atoms of each slab alone, for up to three pairs of endings. The values are those of the pair with the highest work of separation less the cost of its two cuts, which is the potential's less what the bare slabs gain in DFT. Band edges are those of the unstrained bulk crystals in HSE06, plus any spin–orbit shift from r²SCAN in VASP, lined up by the atoms' potentials in each slab's middle, and followed to the interface along any field there.", "check_against_measurements": {"summary": "The valence offsets were compared with published measurements on 103 pairs, whatever face was measured, and the conduction offsets on 40, many of them derived from measured gaps. They were 0.91 and 0.93 eV off (root mean square). Half of the valence offsets were within 0.38 eV, but 19 missed by over 1 eV, and the worst by 3.9 eV. Sorted afterwards, those with a face that is said to be made neutral by a partly filled plane, or with a warning of a field, did no better than predicting no change, and those with a gap of over 6 eV were about 1.2 eV off. The work and the dipole are unchecked. About a fifth of the library was added after this comparison: most of its magnets, ordered alloys and semimetals, every crystal of over 24 atoms, and those with Pr, Nd or a noble gas.", "properties": {"valence offset": {"bar": "missed, with a mean error in a change of 0.92 eV, against a bar of 0.35 and 1.76 for predicting no change", "least_change_taken_as_resolved": "0.95 eV"}, "conduction offset": {"bar": "missed, with a mean error in a change of 0.70 eV, against a bar of 0.35 and 1.42 for predicting no change", "least_change_taken_as_resolved": "0.95 eV"}}}, "known_limit": "Our DFT code often warns that a k-mesh, which is shifted off Γ, lacks the crystal's symmetry. For 107 bulk crystals with that warning, the HSE06 gaps were within 0.1 eV of VASP's. Its effect on the slabs is untested.", "warnings": ["Nothing tests how far the two crystals would react in time, or whether this interface could be grown. Other faces, endings or oxygen contents can give very different values."], "caution": "Some of these results are doubtful; see the notes after them.", "substrate": {"formula": "V2O5", "space_group": "P2_1/m", "lattice_lengths_A": [6.248, 3.549, 6.996], "face": "(001)", "cells_in_the_ending": 1, "outer_planes_before_relaxing": "O, VO at 1.5 Å, O₂ at 2.2 Å, V at 2.8 Å", "on_the_relaxed_bare_face": "each element's outermost atom lies at a depth of 0.0 Å for O and 1.5 Å for V", "hse06_gap_eV": 2.83, "r2scan_rvv10_gap_without_spin_orbit_coupling_eV": 1.75, "spin_orbit_coupling_included": false, "bare_ionisation_energy_eV": 9.77, "bare_electron_affinity_eV": 6.94}, "film": {"formula": "BAs", "space_group": "F-43m", "lattice_lengths_A": [4.78, 4.78, 4.78], "face": "(110)", "cells_in_the_ending": 1, "outer_planes_before_relaxing": "BAs, BAs at 1.7 Å", "on_the_relaxed_bare_face": "each element's outermost atom lies at a depth of 0.0 Å for As and 0.5 Å for B", "note": "The lattice lengths are the unstrained crystal's, and the bare levels the strained film's.", "hse06_gap_eV": 1.75, "r2scan_rvv10_gap_without_spin_orbit_coupling_eV": 1.34, "spin_orbit_coupling_included": true, "bare_ionisation_energy_eV": 5.52, "bare_electron_affinity_eV": 3.77}, "fit": "4 cells of BAs(110) on 3 of V₂O₅(001), with [1-10] along [010], in 66.5 Å² and 238 atoms; the film is strained by +5.0% and −2.0% in the plane and +0.3% along its normal", "values": {"valence_offset_eV": 2.16, "conduction_offset_eV": 1.08, "work_of_separation_J_per_m2": 0.94, "shortest_distance_across_A": 1.39, "interface_dipole_eV": -2.09, "alignment": "staggered (type II), with the lower conduction edge in V₂O₅ and the higher valence edge in BAs"}, "standard_errors": {"valence_offset_eV": 0.2, "conduction_offset_eV": 0.2, "interface_dipole_eV": 0.2}, "definitions": {"valence_offset_eV": "The film's valence edge less the substrate's.", "conduction_offset_eV": "The film's conduction edge less the substrate's.", "work_of_separation_J_per_m2": "The energy to part the interface into two relaxed slabs, with the film still strained.", "shortest_distance_across_A": "The shortest distance between an atom of the substrate and one of the film.", "interface_dipole_eV": "How far joining raises the film's levels against the substrate's, from where a common vacuum level puts them.", "standard_errors": "Rough allowances for tied endings, a field in a slab, charge in r²SCAN's bands or a semimetal's gap on the k-mesh. They aren't statistical, and leave out the method's own error."}, "search": ["the learned potential PET-MAD, with D3's dispersion, relaxed 32 placings, and has a work of separation of 1.02 J/m² for this one", "V₂O₅ ends, before relaxing and in one cell of its face, in O, VO at 1.5 Å, O₂ at 2.2 Å, V at 2.8 Å", "BAs ends, before relaxing and in one cell of its face, in BAs, BAs at 1.7 Å"], "other_endings": [], "bonding": "shortest distance across 1.39 Å (B–O, the film's atom first); contacts within 1.17 times their covalent radii and 0.7 Å of both atoms' shortest: B–O 3.0 per nm² at 1.39–1.40 Å", "structure": {"cell_A": [[3.549, 0.0, 0.0], [0.0, 18.745, 0.0], [0.0, 0.0, 57.6]], "symbols": "O O V O O V O O V O O V O O O O V O O V O O V O O V O O O O V O O V O O V O O V O O O O V O O V O O V O O V O O O O V O O V O O V O O V O O O O V O O V O O V O O V O O O O V O O V O O V O O V O O O O V O O V O O V O O V O O O O V O O V O O V O O V O O B As B As B As B As B As B As B As B As B As B As B As B As B As B As B As B As B As B As B As B As B As B As B As B As B As B As B As B As B As B As B As B As B As B As B As B As B As B As B As B As B As B As B As B As B As B As B As B As B As B As B As B As B As B As B As B As", "substrate_atoms": 126, "positions_from_the_learned_potential_A": [[2.66, 1.88, 6.5], [2.66, 5.88, 7.88], [2.66, 1.48, 8.01], [0.89, 1.51, 8.62], [2.66, 3.38, 8.75], [2.66, 4.91, 9.3], [0.88, 5.21, 9.76], [2.66, 0.82, 10.25], [0.88, 1.13, 10.69], [0.89, 2.66, 11.22], [2.66, 4.53, 11.39], [0.88, 4.57, 12.0], [0.89, 0.15, 12.12], [2.66, 1.95, 13.49], [0.89, 4.15, 13.5], [2.66, 5.95, 14.87], [2.66, 1.55, 15.02], [0.89, 1.56, 15.62], [2.66, 3.43, 15.77], [2.66, 4.97, 16.3], [0.89, 5.29, 16.78], [2.66, 0.85, 17.22], [0.89, 1.16, 17.69], [0.89, 2.71, 18.22], [2.66, 4.58, 18.38], [0.89, 4.58, 18.98], [0.89, 0.19, 19.12], [2.66, 1.99, 20.49], [0.89, 4.18, 20.5], [2.66, 5.97, 21.9], [2.66, 1.65, 22.0], [0.89, 1.65, 22.59], [2.66, 3.5, 22.79], [2.66, 5.05, 23.29], [0.88, 5.27, 23.88], [2.67, 1.04, 24.22], [0.9, 1.41, 24.58], [0.9, 2.9, 25.2], [2.65, 4.66, 25.55], [0.77, 4.71, 26.03], [0.89, 0.46, 26.07], [0.83, 4.08, 27.64], [2.66, 8.13, 6.5], [2.66, 12.13, 7.88], [2.66, 7.73, 8.01], [0.89, 7.76, 8.62], [2.66, 9.63, 8.75], [2.66, 11.16, 9.3], [0.88, 11.46, 9.76], [2.66, 7.07, 10.25], [0.88, 7.38, 10.69], [0.89, 8.91, 11.22], [2.66, 10.78, 11.39], [0.88, 10.82, 12.0], [0.89, 6.4, 12.12], [2.66, 8.2, 13.49], [0.89, 10.4, 13.5], [2.66, 12.2, 14.87], [2.66, 7.8, 15.02], [0.89, 7.81, 15.62], [2.66, 9.67, 15.77], [2.66, 11.22, 16.3], [0.89, 11.54, 16.78], [2.66, 7.1, 17.22], [0.89, 7.41, 17.69], [0.89, 8.96, 18.22], [2.66, 10.83, 18.38], [0.89, 10.83, 18.98], [0.89, 6.44, 19.12], [2.66, 8.24, 20.49], [0.89, 10.43, 20.5], [2.66, 12.29, 21.9], [2.66, 7.89, 22.0], [0.88, 7.81, 22.6], [2.66, 9.71, 22.72], [2.66, 11.26, 23.27], [0.88, 11.55, 23.72], [2.66, 7.08, 24.25], [0.89, 7.43, 24.63], [0.89, 8.97, 25.09], [2.66, 10.87, 25.28], [0.88, 10.9, 25.85], [0.89, 6.49, 26.17], [0.87, 10.22, 27.29], [2.66, 14.38, 6.5], [2.66, 18.38, 7.88], [2.66, 13.98, 8.01], [0.89, 14.01, 8.62], [2.66, 15.88, 8.75], [2.66, 17.4, 9.3], [0.88, 17.71, 9.76], [2.66, 13.32, 10.25], [0.88, 13.63, 10.69], [0.89, 15.16, 11.22], [2.66, 17.03, 11.39], [0.88, 17.06, 12.0], [0.89, 12.65, 12.12], [2.66, 14.45, 13.49], [0.89, 16.64, 13.5], [2.66, 18.44, 14.87], [2.66, 14.05, 15.02], [0.89, 14.06, 15.62], [2.66, 15.92, 15.77], [2.66, 17.47, 16.3], [0.89, 17.78, 16.78], [2.66, 13.35, 17.22], [0.89, 13.66, 17.69], [0.89, 15.21, 18.22], [2.66, 17.07, 18.38], [0.89, 17.08, 18.98], [0.89, 12.69, 19.12], [2.66, 14.49, 20.49], [0.89, 16.68, 20.5], [2.66, 18.52, 21.91], [2.66, 14.13, 22.01], [0.88, 14.16, 22.67], [2.66, 16.02, 22.79], [2.66, 17.55, 23.31], [0.89, 17.84, 23.84], [2.66, 13.49, 24.31], [0.88, 13.81, 24.75], [0.89, 15.29, 25.42], [2.66, 17.25, 25.42], [0.88, 17.44, 25.91], [0.89, 12.69, 26.14], [0.86, 17.28, 27.59], [2.63, 14.61, 50.6], [0.85, 13.65, 51.1], [0.86, 17.22, 49.28], [2.63, 16.09, 49.27], [2.63, 14.87, 47.56], [0.86, 13.71, 47.57], [0.86, 12.53, 45.88], [2.63, 16.07, 45.88], [2.63, 14.88, 44.18], [0.86, 13.72, 44.18], [0.86, 12.53, 42.49], [2.63, 16.07, 42.49], [2.63, 14.88, 40.79], [0.86, 13.72, 40.79], [0.86, 17.22, 39.1], [2.63, 16.07, 39.09], [2.63, 14.88, 37.4], [0.86, 13.72, 37.4], [0.86, 12.53, 35.7], [2.63, 16.07, 35.7], [2.63, 14.88, 34.01], [0.86, 13.72, 34.01], [0.86, 12.49, 32.39], [2.63, 16.11, 32.36], [2.64, 14.87, 30.77], [0.86, 13.79, 30.8], [0.86, 12.41, 29.41], [2.63, 15.72, 28.99], [2.63, 0.55, 50.6], [0.85, 18.33, 51.1], [0.86, 3.16, 49.28], [2.63, 2.03, 49.27], [2.63, 0.81, 47.56], [0.86, 18.4, 47.57], [0.86, 17.22, 45.88], [2.63, 2.01, 45.88], [2.63, 0.82, 44.18], [0.86, 18.41, 44.18], [0.86, 17.22, 42.49], [2.63, 2.01, 42.49], [2.63, 0.82, 40.79], [0.86, 18.41, 40.79], [0.86, 3.16, 39.1], [2.63, 2.01, 39.09], [2.63, 0.82, 37.4], [0.86, 18.41, 37.4], [0.86, 17.22, 35.7], [2.63, 2.01, 35.7], [2.63, 0.82, 34.01], [0.86, 18.41, 34.01], [0.86, 17.26, 32.28], [2.63, 1.97, 32.26], [2.63, 0.81, 30.48], [0.86, 18.36, 30.49], [0.86, 16.87, 28.93], [2.62, 2.02, 28.82], [2.63, 5.24, 50.6], [0.85, 4.27, 51.1], [0.86, 7.85, 49.28], [2.63, 6.72, 49.27], [2.63, 5.5, 47.56], [0.86, 4.34, 47.57], [0.86, 3.16, 45.88], [2.63, 6.69, 45.88], [2.63, 5.51, 44.18], [0.86, 4.35, 44.18], [0.86, 3.16, 42.49], [2.63, 6.69, 42.49], [2.63, 5.51, 40.79], [0.86, 4.35, 40.79], [0.86, 7.85, 39.1], [2.63, 6.69, 39.09], [2.63, 5.51, 37.4], [0.86, 4.35, 37.4], [0.86, 3.16, 35.7], [2.63, 6.69, 35.7], [2.63, 5.51, 34.01], [0.86, 4.35, 34.01], [0.86, 3.14, 32.27], [2.63, 6.68, 32.3], [2.63, 5.5, 30.58], [0.85, 4.34, 30.57], [0.84, 3.2, 28.76], [2.63, 6.67, 28.81], [2.63, 9.92, 50.6], [0.85, 8.96, 51.1], [0.86, 12.53, 49.28], [2.63, 11.4, 49.27], [2.63, 10.18, 47.56], [0.86, 9.03, 47.57], [0.86, 7.85, 45.88], [2.63, 11.38, 45.88], [2.63, 10.19, 44.18], [0.86, 9.04, 44.18], [0.86, 7.85, 42.49], [2.63, 11.38, 42.49], [2.63, 10.19, 40.79], [0.86, 9.04, 40.79], [0.86, 12.53, 39.1], [2.63, 11.38, 39.09], [2.63, 10.19, 37.4], [0.86, 9.04, 37.4], [0.86, 7.85, 35.7], [2.63, 11.38, 35.7], [2.63, 10.19, 34.01], [0.86, 9.04, 34.01], [0.86, 7.84, 32.31], [2.63, 11.36, 32.34], [2.63, 10.21, 30.61], [0.86, 9.09, 30.61], [0.86, 7.62, 29.27], [2.63, 11.51, 28.98]], "relaxed_positions_A": [[2.66, 1.88, 6.5], [2.66, 5.88, 7.88], [2.66, 1.48, 8.01], [0.89, 1.51, 8.62], [2.66, 3.38, 8.75], [2.66, 4.91, 9.3], [0.88, 5.21, 9.76], [2.66, 0.82, 10.25], [0.88, 1.13, 10.69], [0.89, 2.66, 11.22], [2.66, 4.53, 11.39], [0.88, 4.57, 12.0], [0.89, 0.15, 12.12], [2.66, 1.95, 13.49], [0.89, 4.15, 13.5], [2.66, 5.95, 14.87], [2.66, 1.55, 15.02], [0.89, 1.56, 15.62], [2.66, 3.43, 15.77], [2.66, 4.97, 16.3], [0.89, 5.29, 16.78], [2.66, 0.85, 17.22], [0.89, 1.16, 17.69], [0.89, 2.71, 18.22], [2.66, 4.58, 18.38], [0.89, 4.58, 18.98], [0.89, 0.19, 19.12], [2.66, 1.99, 20.49], [0.89, 4.18, 20.5], [2.66, 5.96, 21.94], [2.66, 1.65, 22.01], [0.88, 1.63, 22.58], [2.66, 3.48, 22.79], [2.66, 5.03, 23.33], [0.88, 5.27, 23.91], [2.66, 1.0, 24.21], [0.88, 1.39, 24.57], [0.88, 2.88, 25.2], [2.66, 4.66, 25.51], [0.89, 4.71, 26.0], [0.88, 0.43, 26.05], [0.88, 4.09, 27.64], [2.66, 8.13, 6.5], [2.66, 12.13, 7.88], [2.66, 7.73, 8.01], [0.89, 7.76, 8.62], [2.66, 9.63, 8.75], [2.66, 11.16, 9.3], [0.88, 11.46, 9.76], [2.66, 7.07, 10.25], [0.88, 7.38, 10.69], [0.89, 8.91, 11.22], [2.66, 10.78, 11.39], [0.88, 10.82, 12.0], [0.89, 6.4, 12.12], [2.66, 8.2, 13.49], [0.89, 10.4, 13.5], [2.66, 12.2, 14.87], [2.66, 7.8, 15.02], [0.89, 7.81, 15.62], [2.66, 9.67, 15.77], [2.66, 11.22, 16.3], [0.89, 11.54, 16.78], [2.66, 7.1, 17.22], [0.89, 7.41, 17.69], [0.89, 8.96, 18.22], [2.66, 10.83, 18.38], [0.89, 10.83, 18.98], [0.89, 6.44, 19.12], [2.66, 8.24, 20.49], [0.89, 10.43, 20.5], [2.66, 12.29, 21.9], [2.66, 7.9, 22.01], [0.88, 7.8, 22.6], [2.66, 9.72, 22.72], [2.66, 11.26, 23.27], [0.88, 11.56, 23.75], [2.66, 7.08, 24.26], [0.88, 7.44, 24.63], [0.88, 8.98, 25.11], [2.66, 10.87, 25.29], [0.88, 10.88, 25.85], [0.89, 6.48, 26.17], [0.88, 10.23, 27.31], [2.66, 14.38, 6.5], [2.66, 18.38, 7.88], [2.66, 13.98, 8.01], [0.89, 14.01, 8.62], [2.66, 15.88, 8.75], [2.66, 17.4, 9.3], [0.88, 17.71, 9.76], [2.66, 13.32, 10.25], [0.88, 13.63, 10.69], [0.89, 15.16, 11.22], [2.66, 17.03, 11.39], [0.88, 17.06, 12.0], [0.89, 12.65, 12.12], [2.66, 14.45, 13.49], [0.89, 16.64, 13.5], [2.66, 18.44, 14.87], [2.66, 14.05, 15.02], [0.89, 14.06, 15.62], [2.66, 15.92, 15.77], [2.66, 17.47, 16.3], [0.89, 17.78, 16.78], [2.66, 13.35, 17.22], [0.89, 13.66, 17.69], [0.89, 15.21, 18.22], [2.66, 17.07, 18.38], [0.89, 17.08, 18.98], [0.89, 12.69, 19.12], [2.66, 14.49, 20.49], [0.89, 16.68, 20.5], [2.66, 18.5, 21.92], [2.66, 14.14, 22.02], [0.88, 14.15, 22.66], [2.66, 16.0, 22.79], [2.66, 17.54, 23.32], [0.88, 17.82, 23.86], [2.66, 13.47, 24.3], [0.88, 13.79, 24.76], [0.88, 15.28, 25.41], [2.66, 17.24, 25.41], [0.88, 17.42, 25.91], [0.88, 12.69, 26.15], [0.88, 17.28, 27.61], [2.65, 14.57, 50.65], [0.87, 13.61, 51.14], [0.88, 17.18, 49.33], [2.65, 16.05, 49.31], [2.65, 14.84, 47.61], [0.88, 13.68, 47.62], [0.88, 12.5, 45.92], [2.65, 16.03, 45.92], [2.65, 14.84, 44.23], [0.88, 13.69, 44.23], [0.88, 12.5, 42.53], [2.65, 16.03, 42.53], [2.65, 14.84, 40.84], [0.88, 13.69, 40.84], [0.88, 17.19, 39.14], [2.65, 16.03, 39.14], [2.65, 14.84, 37.45], [0.88, 13.69, 37.44], [0.88, 12.5, 35.75], [2.65, 16.03, 35.75], [2.65, 14.84, 34.05], [0.88, 13.69, 34.05], [0.88, 12.46, 32.43], [2.65, 16.09, 32.41], [2.65, 14.85, 30.81], [0.88, 13.76, 30.85], [0.88, 12.36, 29.47], [2.65, 15.67, 28.99], [2.65, 0.52, 50.65], [0.87, 18.3, 51.14], [0.88, 3.13, 49.33], [2.65, 2.0, 49.31], [2.65, 0.78, 47.61], [0.88, 18.36, 47.62], [0.88, 17.19, 45.92], [2.65, 1.97, 45.92], [2.65, 0.78, 44.23], [0.88, 18.37, 44.23], [0.88, 17.19, 42.53], [2.65, 1.97, 42.53], [2.65, 0.78, 40.84], [0.88, 18.37, 40.84], [0.88, 3.13, 39.14], [2.65, 1.97, 39.14], [2.65, 0.78, 37.45], [0.88, 18.37, 37.44], [0.88, 17.19, 35.75], [2.65, 1.97, 35.75], [2.65, 0.78, 34.05], [0.88, 18.37, 34.05], [0.88, 17.24, 32.32], [2.65, 1.93, 32.31], [2.65, 0.81, 30.51], [0.88, 18.34, 30.53], [0.88, 16.83, 28.92], [2.66, 2.0, 28.81], [2.65, 5.2, 50.65], [0.87, 4.24, 51.14], [0.88, 7.81, 49.33], [2.65, 6.68, 49.31], [2.65, 5.46, 47.61], [0.88, 4.31, 47.62], [0.88, 3.13, 45.92], [2.65, 6.66, 45.92], [2.65, 5.47, 44.23], [0.88, 4.32, 44.23], [0.88, 3.13, 42.53], [2.65, 6.66, 42.53], [2.65, 5.47, 40.84], [0.88, 4.32, 40.84], [0.88, 7.81, 39.14], [2.65, 6.66, 39.14], [2.65, 5.47, 37.45], [0.88, 4.32, 37.44], [0.88, 3.13, 35.75], [2.65, 6.66, 35.75], [2.65, 5.47, 34.05], [0.88, 4.32, 34.05], [0.88, 3.1, 32.31], [2.65, 6.64, 32.34], [2.65, 5.45, 30.61], [0.88, 4.29, 30.61], [0.88, 3.19, 28.71], [2.65, 6.63, 28.85], [2.65, 9.89, 50.65], [0.87, 8.92, 51.14], [0.88, 12.5, 49.33], [2.65, 11.37, 49.31], [2.65, 10.15, 47.61], [0.88, 8.99, 47.62], [0.88, 7.81, 45.92], [2.65, 11.34, 45.92], [2.65, 10.16, 44.23], [0.88, 9.0, 44.23], [0.88, 7.81, 42.53], [2.65, 11.34, 42.53], [2.65, 10.16, 40.84], [0.88, 9.0, 40.84], [0.88, 12.5, 39.14], [2.65, 11.34, 39.14], [2.65, 10.16, 37.45], [0.88, 9.0, 37.44], [0.88, 7.81, 35.75], [2.65, 11.34, 35.75], [2.65, 10.16, 34.05], [0.88, 9.0, 34.05], [0.88, 7.81, 32.35], [2.65, 11.33, 32.39], [2.65, 10.19, 30.67], [0.88, 9.06, 30.67], [0.88, 7.58, 29.35], [2.65, 11.46, 29.0]], "largest_force_eV_per_A": 0.06}, "notes_on_the_results": {"warnings": ["In r²SCAN's narrower gaps the two crystals' bands overlap, so charge that passes between them may make the offsets too small."]}, "run_times": ["structure search with the learned potential PET-MAD and D3 (238 atoms): 799 s on 16 vCPUs (AMD EPYC).", "r²SCAN+rVV10 potentials and edges of a bulk crystal in our DFT code, 2 runs (2 to 14 atoms): 4 to 6 s each on 16 vCPUs (AMD EPYC).", "HSE06 band edges of a bulk crystal in our DFT code, 2 runs (2 to 14 atoms): 8 to 11 s each on 16 vCPUs (AMD EPYC, Intel Xeon).", "r²SCAN+rVV10 relaxation of a slab in our DFT code, 3 runs (112 to 238 atoms): 100 to 3,072 s each on 16 vCPUs (AMD EPYC).", "r²SCAN+rVV10 single point of a slab in our DFT code, 3 runs (112 to 238 atoms): 42 to 466 s each on 16 vCPUs (AMD EPYC)."]}